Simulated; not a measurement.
{"property": "nucleation of a metal on a surface: a small cluster, flat against heaped", "metal": "Ag", "atoms": 5, "substrate": "bare monoclinic HfO₂(-111)", "series": ["Ag clusters on bare monoclinic HfO₂(-111), by the number of atoms", "Clusters of 5 atoms on bare monoclinic HfO₂(-111), by the metal", "Clusters of 5 Ag atoms, by the substrate"], "slab": "The slab was cut from the bulk crystal, with 3 trilayers, of which the lowest is held. Its back is bare and relaxed. Its cell has 108 atoms.", "method": "Plane-wave PAW DFT, with a dipole correction, a 2×2 k-mesh and 0.03 eV of Gaussian smearing, from which the energies are extrapolated to none. r²SCAN+rVV10 (cutoff 570 eV) chose the structures. PBEsol (510 eV) and rev-vdW-DF2 (510 eV) relaxed those again wherever they give a value, with no wider search. All are on r²SCAN+rVV10's lattice. In the DFT code each final energy had a search for lower electronic states with collinear spins, which doesn't try every magnetic order. There is no spin–orbit, zero-point or thermal term, and no vibrations were calculated. The free atom is in each method's lowest state, which needn't be the real atom's.", "search": "The learned potentials PET-MAD-S v1.6.0 and PET-OMat-S v1.0.0 (with D3) and a third one relaxed 470 random, grown and altered starts, and any that split or came within 4.3 Å of its periodic image was dropped. r²SCAN+rVV10 at 450 eV on a 1×1 k-mesh shifted off Γ began to relax 20 of their low structures, and went on with 8, of which 5 had the full settings. A potential also chose some of the relaxations' steps, but every structure here ends on DFT's own forces (at most 0.06 eV/Å, or 0.08 in the other relaxed methods).", "definitions": "A cluster is heaped if an atom sits on top of others, or stands over 1.2 Å above one and clearly further from the slab, so an upright one counts. Any other is called flat, and can be tilted, puckered or even three-dimensional. Either may be a saddle. One under which a bond of the slab has parted counts apart, as reacted. Reactions, alloying and defects weren't searched for. But for their difference, the energies are of the lower of flat and heaped, and a positive binding is a gain.", "known_errors": "This method missed our own marks against measurements. In r²SCAN+rVV10, dimers' binding on metals had a median error of 47% (0.09 eV; always guessing the measured median gives 34%), too strong in 6 of 14, with the right sign in 10 of 11 changes over 0.1 eV. Lone atoms' binding, nearly all on metals, had a median error of 26% (0.53 eV; always guessing the measured median gives 15%), too strong in 21 of 26, with the right sign in 48 of 62 changes over 0.1 eV. Whether the flat cluster of six is the lower gave the observed wetting in 50 of 59 pairs, and wrongly said 'wets' in 9 and 'does not wet' in 0, while guessing that metals alone are wetted gets 50. No nitride, silica or passivated face was among these. A search of twice the effort from another seed, on 25 random pairs of this sort, ended over 0.1 eV lower for 8 of 129 structures and as much higher for 1 (by at most 1.2 eV, or 11% of that one's binding against free atoms). It found 6 forms that the first hadn't, and missed 3. With a denser mesh (and a metal one layer thicker) or a wider sheet, the binding per atom of 12 clusters of four against free atoms moved by at most 0.09 eV (2%). Heaped less flat moved by at most 0.11 eV (10% of its mean size), but for one case whose new search missed the lowest heap, by 2.0 eV.", "energies_eV": {"heaped less flat, for the whole cluster (positive if flat is lower)": {"r²SCAN+rVV10": 0.33, "PBEsol": 0.18, "rev-vdW-DF2": 0.18}, "binding per atom, against lone adatoms": {"r²SCAN+rVV10": 1.01, "PBEsol": 1.12, "rev-vdW-DF2": 1.0}, "binding of the last atom, against a lone adatom": {"r²SCAN+rVV10": 1.05, "PBEsol": 1.16, "rev-vdW-DF2": 0.96}, "energy per atom over the bulk metal": {"r²SCAN+rVV10": 1.18, "PBEsol": 1.2, "rev-vdW-DF2": 1.07}, "binding per atom, against free atoms": {"r²SCAN+rVV10": 1.99, "PBEsol": 1.89, "rev-vdW-DF2": 1.69}, "binding against two clusters, of 3 and 2 atoms": {"r²SCAN+rVV10": 0.91, "PBEsol": 0.96, "rev-vdW-DF2": 0.77}}, "agreement_on_the_sign": {"heaped less flat, for the whole cluster (positive if flat is lower)": "all 3 methods agree", "binding per atom, against lone adatoms": "all 3 methods agree"}, "changes_of_form": ["Of the heaped structures that r²SCAN+rVV10 followed, 3 became flat. So the one that is given may be barely stable, or a saddle."], "structures_in_r²SCAN+rVV10": {"surface_cell_ang": [[11.87, 0.0], [-4.94, 11.03]], "flat": {"shape": "planar", "raised_atoms": 0, "distances_between_neighbours_ang": [2.61, 2.65, 2.67, 2.68, 2.74, 2.84, 3.03], "each_atom's_nearest_in_the_slab_ang": ["O 2.38, O 2.70", "O 2.72", "O 2.84, Hf 3.06", "O 2.55, O 2.59", "O 2.28"], "heights_over_the_clean_slab's_highest_atom_but_H_ang": [1.24, 1.7, 1.87, 1.08, 1.45], "largest_move_of_a_slab_atom_but_H_ang": 0.36, "bader_charge_e": 0.15, "atoms'_Hirshfeld_moments_muB": [-0.2, -0.2, -0.1, -0.1, -0.1], "moment_of_the_cell_muB": -1.0, "highest_filled_and_lowest_empty_level_on_the_mesh_from_the_vacuum_eV": [-4.01, -3.48], "binding_within_the_cluster_lifted_off_and_frozen_eV": 6.75, "binding_of_that_frozen_cluster_to_the_slab_eV": 3.22, "distance_to_its_periodic_image_ang": 7.3, "atoms_from_its_middle_ang": ["Ag -1.90 -0.67 -0.23", "Ag 0.32 0.76 0.23", "Ag 0.54 -1.97 0.40", "Ag -1.65 2.35 -0.39", "Ag 2.69 -0.47 -0.02"], "nearest_slab_atoms_ang": ["O 3.52 1.10 -1.46", "O -2.80 -2.51 -1.43", "O -2.16 4.61 -1.45", "O -2.33 2.31 -2.89", "O -3.09 -0.05 -2.56", "O 0.90 0.07 -2.34", "O 0.11 -3.58 -1.89", "O 3.36 -1.41 -2.62", "Hf -1.11 0.52 -2.85", "Hf 1.33 -1.98 -2.55", "Hf -1.02 3.94 -2.97", "Hf 1.93 2.01 -2.34", "O 0.82 3.91 -1.95"]}, "heaped": {"shape": "three-dimensional", "raised_atoms": 1, "distances_between_neighbours_ang": [2.56, 2.62, 2.72, 2.72, 2.77, 2.79, 2.83, 2.88], "each_atom's_nearest_in_the_slab_ang": ["O 3.11, O 3.26, Hf 3.38", "Hf 3.00, O 3.06, O 3.42", "O 4.65", "O 2.24", "O 2.12"], "heights_over_the_clean_slab's_highest_atom_but_H_ang": [2.08, 1.62, 4.02, 1.21, 1.81], "largest_move_of_a_slab_atom_but_H_ang": 0.36, "bader_charge_e": 0.11, "atoms'_Hirshfeld_moments_muB": [0.2, 0.3, 0.0, 0.1, 0.0], "moment_of_the_cell_muB": 1.0, "highest_filled_and_lowest_empty_level_on_the_mesh_from_the_vacuum_eV": [-4.04, -3.46], "binding_within_the_cluster_lifted_off_and_frozen_eV": 6.47, "binding_of_that_frozen_cluster_to_the_slab_eV": 3.17, "distance_to_its_periodic_image_ang": 7.8, "atoms_from_its_middle_ang": ["Ag -1.37 0.23 -0.07", "Ag 1.30 0.34 -0.53", "Ag 0.29 -0.88 1.88", "Ag -0.34 2.47 -0.94", "Ag 0.13 -2.16 -0.34"], "nearest_slab_atoms_ang": ["O -0.42 -3.08 -2.16", "O 0.22 4.26 -2.16", "O 0.06 1.86 -3.64", "O -2.48 3.38 -2.71", "Hf 1.25 0.05 -3.52", "Hf -1.90 1.25 -3.26", "O 3.22 -0.42 -2.78", "O -3.11 -0.34 -2.59", "O -0.69 -0.52 -3.17", "Hf 1.35 3.47 -3.65"]}}, "lone_adatom": {"binding_against_the_free_atom_eV": {"r²SCAN+rVV10": 0.98, "PBEsol": 0.77, "rev-vdW-DF2": 0.69}, "in_r²SCAN+rVV10": {"each_atom's_nearest_in_the_slab_ang": ["O 2.28"], "heights_over_the_clean_slab's_highest_atom_but_H_ang": [1.15], "largest_move_of_a_slab_atom_but_H_ang": 0.22, "bader_charge_e": 0.05, "atoms'_Hirshfeld_moments_muB": [0.6], "moment_of_the_cell_muB": 1.0, "highest_filled_and_lowest_empty_level_on_the_mesh_from_the_vacuum_eV": [-4.56, -3.37]}}, "free_atom's_unpaired_electrons": {"r²SCAN+rVV10": 1.0, "PBEsol": 1.0, "rev-vdW-DF2": 1.0, "HSE06+D3(BJ)": 1.0}, "bulk_metal_cohesive_energy_eV": {"r²SCAN+rVV10": 3.17, "PBEsol": 3.09, "rev-vdW-DF2": 2.77}, "clean_slab_in_r²SCAN+rVV10": {"band_edges_from_the_vacuum_on_a_2x2_mesh_through_Gamma_eV": [-6.84, -2.35]}, "other_runs": "Those of the lone adatom, the clean slab and the other references are in this pair's record of two atoms, and each smaller cluster's in its own.", "run_times": ["relaxations with a learned potential, and not DFT, 5 runs (113 atoms): 1 to 26 s each on one shared H100.", "search for a cluster's structures on the learned potential PET-MAD-S v1.6.0 (113 atoms): 1,176 s on 8 vCPUs (AMD EPYC).", "search for a cluster's structures on the learned potential PET-OMat-S v1.0.0 (113 atoms): 537 s on 8 vCPUs (AMD EPYC).", "r²SCAN+rVV10 points of a first look at a cluster, in the DFT code, 14 runs (113 atoms): 179 to 277 s each on 8 vCPUs (AMD EPYC).", "r²SCAN+rVV10 points of a first look at a cluster (first steps chosen on PET-MAD-S v1.6.0, corrected to them), in the DFT code, 3 runs (113 atoms): 301 to 358 s each on 8 vCPUs (AMD EPYC).", "r²SCAN+rVV10 points of a first look at a cluster (first steps chosen on PET-OMat-S v1.0.0, corrected to them), in the DFT code, 3 runs (113 atoms): 291 to 338 s each on 8 vCPUs (AMD EPYC).", "r²SCAN+rVV10 points that relax a cluster (first steps chosen on PET-MAD-S v1.6.0, corrected to them), in the DFT code, 2 runs (113 atoms): 209 to 405 s each on 8 vCPUs (AMD EPYC).", "r²SCAN+rVV10 points that relax a cluster, in the DFT code, 5 runs (113 atoms): 117 to 1,634 s each on 8 vCPUs (AMD EPYC).", "r²SCAN+rVV10 points that relax a cluster (first steps chosen on PET-OMat-S v1.0.0, corrected to them), in the DFT code (113 atoms): 1,042 s on 8 vCPUs (AMD EPYC).", "r²SCAN+rVV10 points that relax a cluster, with the search for lower states (first steps chosen on PET-MAD-S v1.6.0, corrected to them), in the DFT code, 2 runs (113 atoms): 899 to 1,670 s each on 16 vCPUs (AMD EPYC).", "r²SCAN+rVV10 points that relax a cluster, with the search for lower states, in the DFT code, 3 runs (113 atoms): 937 to 2,594 s each on 16 vCPUs (AMD EPYC).", "PBEsol points that relax a cluster, with the search for lower states (first steps chosen on PET-MAD-S v1.6.0, corrected to them), in the DFT code (113 atoms): 596 s on 16 vCPUs (AMD EPYC).", "rev-vdW-DF2 points that relax a cluster, with the search for lower states (first steps chosen on PET-MAD-S v1.6.0, corrected to them), in the DFT code (113 atoms): 537 s on 16 vCPUs (AMD EPYC).", "r²SCAN+rVV10 single points of a cluster lifted off its slab, with the search for lower states, in the DFT code, 2 runs (5 atoms): 143 to 168 s each on 8 vCPUs (AMD EPYC).", "PBEsol points that relax a cluster, with the search for lower states, in the DFT code (113 atoms): 454 s on 16 vCPUs (AMD EPYC).", "rev-vdW-DF2 points that relax a cluster, with the search for lower states, in the DFT code (113 atoms): 504 s on 16 vCPUs (AMD EPYC)."]}